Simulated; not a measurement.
{"material": "C2/m As₂Te₃(001) on Pnma Ca₂Si(001)", "family": "junctions of semiconductors and insulators", "design": {"substrate": "Ca2Si", "film": "As2Te3", "fit": 1}, "method": "One abrupt interface between two stoichiometric slabs in vacuum, at 0 K, with the film strained to the substrate. Indices are on the axes of each space group's standard setting. Each crystal was relaxed beforehand in r²SCAN+rVV10 in VASP. The learned potential PET-MAD ranked its faces and endings, and with D3 chose the arrangement, and but for magnetic metals and some other magnets set the film's thinning and inner displacements and each slab's far face, which DFT holds as they are. r²SCAN+rVV10 in our DFT code (PAW, 480 eV, dipole correction) relaxed up to 6 Å on each side of the interface, and the same atoms of each slab alone, for up to three pairs of endings. The values are those of the pair with the highest work of separation less the cost of its two cuts, which is the potential's less what the bare slabs gain in DFT. Band edges are those of the unstrained bulk crystals in HSE06, plus any spin–orbit shift from r²SCAN in VASP, lined up by the atoms' potentials in each slab's middle, and followed to the interface along any field there.", "check_against_measurements": {"summary": "The valence offsets were compared with published measurements on 103 pairs, whatever face was measured, and the conduction offsets on 40, many of them derived from measured gaps. They were 0.91 and 0.93 eV off (root mean square). Half of the valence offsets were within 0.38 eV, but 19 missed by over 1 eV, and the worst by 3.9 eV. Sorted afterwards, those with a face that is said to be made neutral by a partly filled plane, or with a warning of a field, did no better than predicting no change, and those with a gap of over 6 eV were about 1.2 eV off. The work and the dipole are unchecked. About a fifth of the library was added after this comparison: most of its magnets, ordered alloys and semimetals, every crystal of over 24 atoms, and those with Pr, Nd or a noble gas.", "properties": {"valence offset": {"bar": "missed, with a mean error in a change of 0.92 eV, against a bar of 0.35 and 1.76 for predicting no change", "least_change_taken_as_resolved": "0.95 eV"}, "conduction offset": {"bar": "missed, with a mean error in a change of 0.70 eV, against a bar of 0.35 and 1.42 for predicting no change", "least_change_taken_as_resolved": "0.95 eV"}}}, "known_limit": "Our DFT code often warns that a k-mesh, which is shifted off Γ, lacks the crystal's symmetry. For 107 bulk crystals with that warning, the HSE06 gaps were within 0.1 eV of VASP's. Its effect on the slabs is untested.", "warnings": ["Spin–orbit coupling may close or invert As₂Te₃'s gap, which these edges don't allow for, so they may be out by a few tenths of an eV.", "Nothing tests how far the two crystals would react in time, or whether this interface could be grown. Other faces, endings or oxygen contents can give very different values."], "caution": "Some of these results are doubtful; see the notes after them.", "substrate": {"formula": "Ca2Si", "space_group": "Pnma", "lattice_lengths_A": [7.59, 4.809, 8.998], "face": "(001)", "cells_in_the_ending": 1, "outer_planes_before_relaxing": "Ca, CaSi at 0.8 Å, CaSi at 2.4 Å", "on_the_relaxed_bare_face": "each element's outermost atom lies at a depth of 0.0 Å for Ca and 0.6 Å for Si", "hse06_gap_eV": 0.68, "r2scan_rvv10_gap_without_spin_orbit_coupling_eV": 0.5, "spin_orbit_coupling_included": false, "bare_ionisation_energy_eV": 2.78, "bare_electron_affinity_eV": 2.1}, "film": {"formula": "As2Te3", "space_group": "C2/m", "lattice_lengths_A": [14.653, 4.022, 10.022], "face": "(001)", "cells_in_the_ending": 1, "outer_planes_before_relaxing": "As, Te at 1.0 Å, Te at 1.5 Å, As at 3.0 Å", "on_the_relaxed_bare_face": "each element's outermost atom lies at a depth of 0.0 Å for As and 0.8 Å for Te", "note": "The lattice lengths are the unstrained crystal's, and the bare levels the strained film's.", "hse06_gap_eV": 0.67, "r2scan_rvv10_gap_without_spin_orbit_coupling_eV": 0.57, "spin_orbit_coupling_included": true, "bare_ionisation_energy_eV": 4.79, "bare_electron_affinity_eV": 4.12}, "fit": "5 cells of As₂Te₃(001) on 4 of Ca₂Si(001), with [150] along [1-20], in 146.0 Å² and 270 atoms; the film is strained by +3.6% and −4.3% in the plane and +1.2% along its normal", "values": {"valence_offset_eV": -0.25, "conduction_offset_eV": -0.26, "work_of_separation_J_per_m2": 1.42, "shortest_distance_across_A": 2.37, "interface_dipole_eV": 1.76, "alignment": "staggered (type II), with the lower conduction edge in As₂Te₃ and the higher valence edge in Ca₂Si"}, "standard_errors": {}, "definitions": {"valence_offset_eV": "The film's valence edge less the substrate's.", "conduction_offset_eV": "The film's conduction edge less the substrate's.", "work_of_separation_J_per_m2": "The energy to part the interface into two relaxed slabs, with the film still strained.", "shortest_distance_across_A": "The shortest distance between an atom of the substrate and one of the film.", "interface_dipole_eV": "How far joining raises the film's levels against the substrate's, from where a common vacuum level puts them."}, "search": ["the learned potential PET-MAD, with D3's dispersion, relaxed 32 placings, and has a work of separation of 1.58 J/m² for this one", "Ca₂Si ends, before relaxing and in one cell of its face, in Ca, CaSi at 0.8 Å, CaSi at 2.4 Å", "As₂Te₃ ends, before relaxing and in one cell of its face, in As, Te at 1.0 Å, Te at 1.5 Å, As at 3.0 Å"], "other_endings": [], "bonding": "shortest distance across 2.37 Å (As–Si, the film's atom first); contacts within 1.17 times their covalent radii and 0.7 Å of both atoms' shortest: As–Si 4.1 per nm² at 2.37–2.41 Å, As–Ca 5.5 per nm² at 2.85–3.02 Å, Te–Ca 11.0 per nm² at 2.99–3.28 Å", "structure": {"cell_A": [[9.618, 7.59, 0.0], [-9.618, 7.59, 0.0], [0.0, 0.0, 64.8]], "symbols": "Ca Si Ca Ca Si Ca Ca Si Ca Ca Si Ca Ca Si Ca Ca Si Ca Ca Si Ca Ca Si Ca Ca Si Ca Ca Si Ca Ca Si Ca Ca Si Ca Ca Si Ca Ca Si Ca Ca Si Ca Ca Si Ca Ca Si Ca Ca Si Ca Ca Si Ca Ca Si Ca Ca Si Ca Ca Si Ca Ca Si Ca Ca Si Ca Ca Si Ca Ca Si Ca Ca Si Ca Ca Si Ca Ca Si Ca Ca Si Ca Ca Si Ca Ca Si Ca Ca Si Ca Ca Si Ca Ca Si Ca Ca Si Ca Ca Si Ca Ca Si Ca Ca Si Ca Ca Si Ca As Te Te As Te Te As Te Te As As Te Te As Te Te As Te Te As As Te Te As Te Te As Te Te As As Te Te As Te Te As Te Te As As Te Te As Te Te As Te Te As As Te Te As Te Te As Te Te As As Te Te As Te Te As Te Te As As Te Te As Te Te As Te Te As As Te Te As Te Te As Te Te As As Te Te As Te Te As Te Te As As Te Te As Te Te As Te Te As As Te Te As Te Te As Te Te As As Te Te As Te Te As Te Te As As Te Te As Te Te As Te Te As As Te Te As Te Te As Te Te As", "substrate_atoms": 120, "positions_from_the_learned_potential_A": [[-1.2, 11.13, 6.82], [-3.61, 9.53, 7.45], [6.0, 6.58, 7.47], [-1.2, 8.66, 8.94], [-1.21, 13.27, 9.09], [-3.61, 11.27, 9.84], [6.02, 7.48, 11.11], [-1.2, 9.51, 11.79], [-1.2, 12.56, 12.05], [-3.61, 10.21, 13.4], [6.01, 5.67, 13.66], [-1.2, 7.74, 14.33], [-1.2, 11.53, 15.61], [-3.61, 9.46, 16.28], [6.01, 6.42, 16.54], [-1.2, 8.76, 17.9], [-1.2, 13.31, 18.16], [-3.61, 11.24, 18.83], [6.01, 7.44, 20.11], [-1.2, 9.51, 20.78], [-1.2, 12.56, 21.04], [-3.61, 10.21, 22.4], [6.01, 5.67, 22.66], [-0.99, 7.74, 23.33], [-1.11, 11.43, 24.53], [-3.61, 9.86, 25.27], [6.01, 6.21, 25.52], [-1.14, 9.08, 27.18], [-1.1, 12.79, 27.05], [-3.61, 11.42, 27.89], [3.61, 3.54, 6.82], [1.2, 1.94, 7.45], [1.19, 6.58, 7.47], [-6.01, 8.66, 8.94], [3.6, 5.68, 9.09], [1.2, 3.68, 9.84], [1.21, 7.48, 11.11], [-6.01, 9.51, 11.79], [3.61, 4.97, 12.05], [1.2, 2.62, 13.4], [1.2, 5.67, 13.66], [-6.01, 7.74, 14.33], [3.61, 3.94, 15.61], [1.2, 1.87, 16.28], [1.2, 6.42, 16.54], [-6.01, 8.76, 17.9], [3.61, 5.72, 18.16], [1.2, 3.65, 18.83], [1.2, 7.44, 20.11], [-6.01, 9.51, 20.78], [3.61, 4.97, 21.04], [1.2, 2.62, 22.4], [1.2, 5.67, 22.66], [-6.22, 7.73, 23.33], [3.52, 3.84, 24.53], [1.12, 1.76, 25.22], [1.09, 6.34, 25.69], [-6.09, 9.08, 27.18], [3.51, 5.21, 27.06], [0.94, 4.1, 28.6], [3.61, 11.13, 6.82], [1.2, 9.53, 7.45], [1.19, 14.17, 7.47], [3.61, 8.66, 8.94], [-6.02, 5.68, 9.09], [1.2, 11.27, 9.84], [-8.41, 7.48, 11.11], [3.61, 9.51, 11.79], [-6.01, 4.97, 12.05], [1.2, 10.21, 13.4], [1.2, 13.26, 13.66], [3.61, 7.74, 14.33], [3.61, 11.53, 15.61], [1.2, 9.46, 16.28], [1.2, 14.01, 16.54], [3.61, 8.76, 17.9], [-6.01, 5.72, 18.16], [1.2, 11.24, 18.83], [-8.42, 7.44, 20.11], [3.61, 9.51, 20.78], [-6.01, 4.97, 21.04], [1.2, 10.21, 22.4], [1.2, 13.26, 22.66], [3.59, 7.72, 23.39], [3.77, 11.35, 24.7], [1.29, 9.37, 25.23], [1.31, 13.93, 25.69], [3.52, 8.47, 27.08], [-5.62, 5.87, 26.81], [1.46, 11.67, 28.56], [-1.2, 3.54, 6.82], [6.01, 9.53, 7.45], [-3.62, 6.58, 7.47], [-1.2, 1.07, 8.94], [-1.21, 5.68, 9.09], [-3.61, 3.68, 9.84], [-3.6, 7.48, 11.11], [-1.2, 1.92, 11.79], [-1.2, 4.97, 12.05], [6.01, 10.21, 13.4], [-3.61, 5.67, 13.66], [8.42, 7.74, 14.33], [-1.2, 3.94, 15.61], [6.01, 9.46, 16.28], [-3.61, 6.42, 16.54], [-1.2, 1.17, 17.9], [-1.2, 5.72, 18.16], [-3.61, 3.65, 18.83], [-3.61, 7.44, 20.11], [-1.2, 1.92, 20.78], [-1.2, 4.97, 21.04], [6.01, 10.21, 22.4], [-3.61, 5.67, 22.66], [8.45, 7.72, 23.39], [-1.35, 3.76, 24.7], [6.01, 9.26, 25.33], [-3.61, 7.01, 25.15], [8.5, 8.47, 27.09], [-1.59, 5.86, 26.81], [-3.61, 3.55, 28.06], [4.08, 5.76, 57.98], [2.16, 10.9, 57.1], [2.16, 6.87, 56.5], [4.08, 11.69, 55.1], [4.08, 9.2, 54.04], [2.16, 12.71, 53.27], [2.15, 10.22, 52.2], [2.15, 7.44, 50.75], [4.08, 11.03, 50.23], [4.07, 8.57, 49.23], [2.16, 12.58, 47.89], [2.16, 10.12, 46.91], [2.16, 6.12, 46.38], [4.08, 10.92, 44.93], [4.08, 8.38, 43.91], [2.16, 11.93, 43.11], [2.15, 9.39, 42.08], [2.15, 6.6, 40.64], [4.08, 10.19, 40.12], [4.07, 7.73, 39.12], [2.16, 11.74, 37.78], [2.16, 9.28, 36.8], [-5.54, 5.29, 36.26], [4.08, 10.08, 34.82], [4.1, 7.68, 33.59], [2.13, 11.19, 33.15], [2.05, 8.65, 31.73], [2.27, 5.87, 30.93], [3.8, 9.91, 29.71], [4.09, 6.3, 29.09], [-1.69, 13.35, 57.98], [-3.61, 3.31, 57.1], [6.0, 6.87, 56.5], [-1.69, 4.1, 55.1], [-1.69, 1.61, 54.04], [-3.61, 5.12, 53.27], [6.0, 10.22, 52.2], [6.0, 7.44, 50.75], [-1.69, 3.44, 50.23], [7.92, 8.57, 49.23], [-3.61, 4.99, 47.89], [6.0, 10.12, 46.91], [6.0, 6.12, 46.38], [-1.69, 3.33, 44.93], [7.93, 8.38, 43.91], [-3.61, 4.34, 43.11], [6.0, 9.39, 42.08], [6.0, 6.6, 40.64], [-1.69, 2.6, 40.12], [7.92, 7.73, 39.12], [-3.61, 4.15, 37.78], [6.0, 9.28, 36.8], [-1.69, 5.29, 36.26], [-1.69, 2.49, 34.82], [7.9, 7.68, 33.59], [-3.62, 3.53, 32.95], [6.01, 8.68, 31.9], [6.02, 5.16, 30.61], [-1.41, 2.32, 29.72], [7.95, 6.29, 29.08], [2.16, 13.35, 57.98], [0.24, 3.31, 57.1], [0.23, 14.46, 56.5], [2.16, 4.1, 55.1], [-7.46, 9.2, 54.04], [0.24, 5.12, 53.27], [0.23, 2.63, 52.2], [-9.39, 7.44, 50.75], [2.16, 3.44, 50.23], [-7.47, 8.57, 49.23], [0.23, 4.99, 47.89], [0.23, 2.53, 46.91], [0.23, 13.71, 46.38], [2.15, 3.33, 44.93], [-7.46, 8.38, 43.91], [0.23, 4.34, 43.11], [0.23, 1.8, 42.08], [0.23, 14.19, 40.64], [2.16, 2.6, 40.12], [-7.47, 7.73, 39.12], [0.23, 4.15, 37.78], [0.23, 1.69, 36.8], [2.16, 5.29, 36.26], [2.15, 2.49, 34.82], [-7.46, 7.64, 33.62], [0.25, 3.6, 33.15], [0.33, 1.05, 31.72], [0.15, 13.45, 30.92], [2.44, 2.09, 30.14], [-7.05, 6.69, 28.52], [0.23, 5.76, 57.98], [-1.68, 10.9, 57.1], [-1.69, 6.87, 56.5], [0.23, 11.69, 55.1], [0.24, 9.2, 54.04], [-1.69, 12.71, 53.27], [-1.7, 10.22, 52.2], [-1.69, 7.44, 50.75], [0.23, 11.03, 50.23], [0.23, 8.57, 49.23], [-1.69, 12.58, 47.89], [-1.69, 10.12, 46.91], [-1.69, 6.12, 46.38], [0.23, 10.92, 44.93], [0.23, 8.38, 43.91], [-1.69, 11.93, 43.11], [-1.7, 9.39, 42.08], [-1.69, 6.6, 40.64], [0.23, 10.19, 40.12], [0.23, 7.73, 39.12], [-1.69, 11.74, 37.78], [-1.69, 9.28, 36.8], [0.23, 12.88, 36.26], [0.23, 10.08, 34.82], [0.23, 7.64, 33.62], [-1.76, 11.11, 33.13], [-1.74, 8.37, 31.9], [-1.43, 5.85, 30.67], [-0.04, 9.69, 30.15], [-0.17, 6.71, 28.52], [-3.61, 5.76, 57.98], [4.09, 3.31, 57.1], [-5.54, 6.87, 56.5], [-3.61, 11.69, 55.1], [-3.61, 9.2, 54.04], [4.08, 5.12, 53.27], [-5.54, 10.22, 52.2], [-5.54, 7.44, 50.75], [-3.62, 11.03, 50.23], [-3.62, 8.57, 49.23], [4.08, 4.99, 47.89], [-5.54, 10.12, 46.91], [-5.54, 6.12, 46.38], [-3.62, 10.92, 44.93], [-3.61, 8.38, 43.91], [4.08, 4.34, 43.11], [-5.54, 9.39, 42.08], [-5.54, 6.6, 40.64], [-3.62, 10.19, 40.12], [-3.62, 7.73, 39.12], [4.08, 4.15, 37.78], [-5.54, 9.28, 36.8], [6.0, 5.29, 36.26], [-3.62, 10.08, 34.82], [-3.61, 7.44, 33.88], [4.14, 3.52, 33.14], [-5.49, 8.36, 31.91], [-5.78, 5.85, 30.66], [-3.61, 8.79, 29.36], [-3.6, 6.42, 28.02]], "relaxed_positions_A": [[-1.2, 11.13, 6.82], [-3.61, 9.53, 7.45], [6.0, 6.58, 7.47], [-1.2, 8.66, 8.94], [-1.21, 13.27, 9.09], [-3.61, 11.27, 9.84], [6.02, 7.48, 11.11], [-1.2, 9.51, 11.79], [-1.2, 12.56, 12.05], [-3.61, 10.21, 13.4], [6.01, 5.67, 13.66], [-1.2, 7.74, 14.33], [-1.2, 11.53, 15.61], [-3.61, 9.46, 16.28], [6.01, 6.42, 16.54], [-1.2, 8.76, 17.9], [-1.2, 13.31, 18.16], [-3.61, 11.24, 18.83], [6.01, 7.44, 20.11], [-1.2, 9.51, 20.78], [-1.2, 12.56, 21.04], [-3.61, 10.21, 22.4], [6.01, 5.67, 22.66], [-1.0, 7.75, 23.32], [-1.1, 11.43, 24.53], [-3.61, 9.86, 25.28], [6.01, 6.21, 25.53], [-1.13, 9.11, 27.18], [-1.08, 12.79, 27.08], [-3.61, 11.43, 27.9], [3.61, 3.54, 6.82], [1.2, 1.94, 7.45], [1.19, 6.58, 7.47], [-6.01, 8.66, 8.94], [3.6, 5.68, 9.09], [1.2, 3.68, 9.84], [1.21, 7.48, 11.11], [-6.01, 9.51, 11.79], [3.61, 4.97, 12.05], [1.2, 2.62, 13.4], [1.2, 5.67, 13.66], [-6.01, 7.74, 14.33], [3.61, 3.94, 15.61], [1.2, 1.87, 16.28], [1.2, 6.42, 16.54], [-6.01, 8.76, 17.9], [3.61, 5.72, 18.16], [1.2, 3.65, 18.83], [1.2, 7.44, 20.11], [-6.01, 9.51, 20.78], [3.61, 4.97, 21.04], [1.2, 2.62, 22.4], [1.2, 5.67, 22.66], [-6.21, 7.75, 23.32], [3.5, 3.84, 24.53], [1.1, 1.77, 25.23], [1.1, 6.36, 25.67], [-6.09, 9.11, 27.19], [3.48, 5.2, 27.08], [0.95, 4.08, 28.64], [3.61, 11.13, 6.82], [1.2, 9.53, 7.45], [1.19, 14.17, 7.47], [3.61, 8.66, 8.94], [-6.02, 5.68, 9.09], [1.2, 11.27, 9.84], [-8.41, 7.48, 11.11], [3.61, 9.51, 11.79], [-6.01, 4.97, 12.05], [1.2, 10.21, 13.4], [1.2, 13.26, 13.66], [3.61, 7.74, 14.33], [3.61, 11.53, 15.61], [1.2, 9.46, 16.28], [1.2, 14.01, 16.54], [3.61, 8.76, 17.9], [-6.01, 5.72, 18.16], [1.2, 11.24, 18.83], [-8.42, 7.44, 20.11], [3.61, 9.51, 20.78], [-6.01, 4.97, 21.04], [1.2, 10.21, 22.4], [1.2, 13.26, 22.66], [3.59, 7.74, 23.39], [3.76, 11.38, 24.68], [1.3, 9.36, 25.23], [1.31, 13.95, 25.67], [3.53, 8.48, 27.1], [-5.63, 5.89, 26.86], [1.45, 11.67, 28.63], [-1.2, 3.54, 6.82], [6.01, 9.53, 7.45], [-3.62, 6.58, 7.47], [-1.2, 1.07, 8.94], [-1.21, 5.68, 9.09], [-3.61, 3.68, 9.84], [-3.6, 7.48, 11.11], [-1.2, 1.92, 11.79], [-1.2, 4.97, 12.05], [6.01, 10.21, 13.4], [-3.61, 5.67, 13.66], [8.42, 7.74, 14.33], [-1.2, 3.94, 15.61], [6.01, 9.46, 16.28], [-3.61, 6.42, 16.54], [-1.2, 1.17, 17.9], [-1.2, 5.72, 18.16], [-3.61, 3.65, 18.83], [-3.61, 7.44, 20.11], [-1.2, 1.92, 20.78], [-1.2, 4.97, 21.04], [6.01, 10.21, 22.4], [-3.61, 5.67, 22.66], [8.44, 7.74, 23.39], [-1.36, 3.79, 24.68], [6.01, 9.28, 25.33], [-3.61, 7.0, 25.17], [8.5, 8.48, 27.11], [-1.58, 5.89, 26.86], [-3.61, 3.53, 28.04], [4.09, 5.75, 58.01], [2.17, 10.88, 57.14], [2.16, 6.85, 56.53], [4.09, 11.67, 55.14], [4.09, 9.18, 54.08], [2.17, 12.69, 53.31], [2.16, 10.21, 52.23], [2.16, 7.42, 50.78], [4.08, 11.02, 50.27], [4.08, 8.56, 49.27], [2.16, 12.56, 47.93], [2.16, 10.1, 46.95], [2.16, 6.11, 46.41], [4.08, 10.9, 44.96], [4.09, 8.37, 43.95], [2.16, 11.91, 43.15], [2.16, 9.37, 42.12], [2.16, 6.58, 40.67], [4.08, 10.18, 40.15], [4.08, 7.72, 39.16], [2.16, 11.73, 37.82], [2.16, 9.26, 36.83], [-5.53, 5.27, 36.3], [4.08, 10.06, 34.85], [4.08, 7.65, 33.67], [2.13, 11.16, 33.18], [2.06, 8.7, 31.75], [2.28, 5.82, 30.94], [3.82, 9.92, 29.73], [4.09, 6.28, 29.1], [-1.68, 13.34, 58.01], [-3.6, 3.29, 57.14], [6.01, 6.85, 56.53], [-1.68, 4.08, 55.14], [-1.68, 1.6, 54.08], [-3.6, 5.1, 53.31], [6.0, 10.21, 52.23], [6.01, 7.42, 50.78], [-1.69, 3.43, 50.27], [7.93, 8.56, 49.27], [-3.61, 4.97, 47.93], [6.01, 10.1, 46.95], [6.01, 6.11, 46.41], [-1.69, 3.31, 44.96], [7.93, 8.37, 43.95], [-3.61, 4.32, 43.15], [6.0, 9.37, 42.12], [6.01, 6.58, 40.67], [-1.69, 2.59, 40.15], [7.93, 7.72, 39.16], [-3.61, 4.14, 37.82], [6.01, 9.26, 36.83], [-1.68, 5.27, 36.3], [-1.69, 2.47, 34.85], [7.94, 7.65, 33.67], [-3.61, 3.46, 32.99], [6.01, 8.59, 32.02], [6.01, 5.13, 30.65], [-1.42, 2.33, 29.73], [7.93, 6.28, 29.1], [2.16, 13.34, 58.01], [0.25, 3.29, 57.14], [0.24, 14.44, 56.53], [2.16, 4.08, 55.14], [-7.45, 9.18, 54.08], [0.24, 5.1, 53.31], [0.23, 2.62, 52.23], [-9.38, 7.42, 50.78], [2.16, 3.43, 50.27], [-7.46, 8.56, 49.27], [0.24, 4.97, 47.93], [0.24, 2.51, 46.95], [0.24, 13.7, 46.41], [2.16, 3.31, 44.96], [-7.46, 8.37, 43.95], [0.24, 4.32, 43.15], [0.23, 1.78, 42.12], [0.23, 14.17, 40.67], [2.16, 2.59, 40.15], [-7.46, 7.72, 39.16], [0.24, 4.14, 37.82], [0.24, 1.67, 36.83], [2.16, 5.27, 36.3], [2.16, 2.47, 34.85], [-7.52, 7.6, 33.66], [0.27, 3.57, 33.18], [0.33, 1.11, 31.75], [0.12, 13.41, 30.93], [2.45, 2.02, 30.2], [-7.03, 6.7, 28.6], [0.24, 5.75, 58.01], [-1.68, 10.88, 57.14], [-1.69, 6.85, 56.53], [0.24, 11.67, 55.14], [0.24, 9.18, 54.08], [-1.68, 12.69, 53.31], [-1.69, 10.21, 52.23], [-1.69, 7.42, 50.78], [0.24, 11.02, 50.27], [0.23, 8.56, 49.27], [-1.69, 12.56, 47.93], [-1.68, 10.1, 46.95], [-1.68, 6.11, 46.41], [0.23, 10.9, 44.96], [0.24, 8.37, 43.95], [-1.68, 11.91, 43.15], [-1.69, 9.37, 42.12], [-1.69, 6.58, 40.67], [0.24, 10.18, 40.15], [0.23, 7.72, 39.16], [-1.69, 11.73, 37.82], [-1.68, 9.26, 36.83], [0.24, 12.86, 36.3], [0.23, 10.06, 34.85], [0.3, 7.6, 33.66], [-1.74, 11.07, 33.13], [-1.73, 8.26, 32.03], [-1.52, 5.8, 30.72], [-0.05, 9.61, 30.2], [-0.19, 6.71, 28.61], [-3.61, 5.75, 58.01], [4.09, 3.29, 57.14], [-5.53, 6.85, 56.53], [-3.61, 11.67, 55.14], [-3.61, 9.18, 54.08], [4.09, 5.1, 53.31], [-5.54, 10.21, 52.23], [-5.54, 7.42, 50.78], [-3.61, 11.02, 50.27], [-3.62, 8.56, 49.27], [4.08, 4.97, 47.93], [-5.53, 10.1, 46.95], [-5.53, 6.11, 46.41], [-3.61, 10.9, 44.96], [-3.61, 8.37, 43.95], [4.09, 4.32, 43.15], [-5.54, 9.37, 42.12], [-5.54, 6.58, 40.67], [-3.61, 10.18, 40.15], [-3.62, 7.72, 39.16], [4.08, 4.14, 37.82], [-5.53, 9.26, 36.83], [6.01, 5.27, 36.3], [-3.61, 10.06, 34.85], [-3.61, 7.4, 33.96], [4.14, 3.48, 33.12], [-5.5, 8.26, 32.02], [-5.7, 5.8, 30.71], [-3.61, 8.79, 29.31], [-3.61, 6.38, 28.06]], "largest_force_eV_per_A": 0.054}, "notes_on_the_results": {"warnings": ["The joined cell has next to no gap in r²SCAN, so the offsets depend on how the states there are filled."]}, "run_times": ["structure search with the learned potential PET-MAD and D3 (270 atoms): 583 s on 16 vCPUs (AMD EPYC).", "r²SCAN+rVV10 potentials and edges of a bulk crystal in our DFT code, 2 runs (10 to 12 atoms): 6 to 7 s each on 16 vCPUs (AMD EPYC).", "HSE06 band edges of a bulk crystal in our DFT code, 2 runs (10 to 12 atoms): 19 s each on 16 vCPUs (AMD EPYC, Intel Xeon).", "r²SCAN+rVV10 relaxation of a slab in our DFT code (270 atoms): 1,595 s on 60 vCPUs (Intel Xeon).", "r²SCAN+rVV10 single point of a slab in our DFT code (270 atoms): 537 s on 60 vCPUs (Intel Xeon).", "r²SCAN+rVV10 relaxation of a slab in our DFT code, 2 runs (120 to 150 atoms): 118 to 490 s each on 16 vCPUs (AMD EPYC).", "r²SCAN+rVV10 single point of a slab in our DFT code, 2 runs (120 to 150 atoms): 111 to 220 s each on 16 vCPUs (AMD EPYC, Intel Xeon).", "r²SCAN+rVV10 relaxation of a slab in our DFT code, with no result as it stopped with an error, 2 runs: 617 to 691 s each on 16 vCPUs (AMD EPYC).", "r²SCAN+rVV10 single point of a slab in our DFT code, with no result as it stopped with an error, 2 runs: 659 to 758 s each on 16 vCPUs (AMD EPYC, Intel Xeon)."]}